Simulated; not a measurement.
{"material": "amorphous Si₇₅Al₂₅ oxide", "family": "silicate, aluminate and oxynitride glasses", "design": {"Al": 25, "Mg": 0, "Sr": 0, "La": 0, "Y": 0, "Sc": 0, "Ta": 0, "Ti": 0, "nitrogen": 0}, "nominal_atomic_percent": {"Si": 26.09, "Al": 8.7, "O": 65.22}, "method": "One small cell of this glass, which a learned potential quenched from the melt. r²SCAN in the DFT code relaxed the atoms without spin, in a cell whose volume the potential had set, and HSE06 was run on the result. A gap lies between a cell's highest filled and lowest empty levels at Γ, so tail and defect states count. The formation energy is from the elements' crystals and O₂ and N₂ molecules, with no correction. The quench is many orders of magnitude faster than any real melt's, and the glass has no hydrogen or pores, so a deposited film may be denser or lighter. This composition may crystallise or unmix when it is really melted.", "check_against_measurements": "None of these values has been checked against measurements.", "atoms_in_the_cell": {"Al": 6, "O": 51, "Si": 21}, "shows_crystalline_order": false, "formation_energy_ev_per_atom": -2.918, "r2scan_gap_ev": 4.755, "hse06_gap_ev": 5.906, "relaxation": {"converged": true, "steps": 7, "energy_change_ev": -0.076, "largest_force_left_ev_per_angstrom": 0.013}, "structure_from_the_learned_potential": {"cubic_cell_side_angstrom": 10.465, "positions_angstrom": {"Al": [[2.987, 6.194, 2.774], [1.41, 1.989, 3.347], [5.251, 5.171, 1.651], [4.83, 5.491, 7.708], [2.153, 6.633, 7.872], [0.923, 8.434, 10.112]], "O": [[6.781, 5.134, 0.859], [4.482, 3.751, 1.182], [1.596, 5.243, 2.691], [4.491, 5.37, 3.405], [8.194, 1.996, 3.847], [4.621, 9.106, 1.911], [7.876, 9.623, 6.309], [4.606, 0.927, 5.779], [6.806, 6.021, 3.954], [1.192, 2.966, 7.757], [9.373, 5.731, 2.915], [10.122, 2.313, 5.651], [2.546, 7.614, 3.603], [10.383, 9.047, 5.836], [5.042, 8.398, 10.07], [0.261, 9.986, 0.174], [3.706, 2.117, 7.839], [8.696, 5.305, 9.452], [8.663, 0.568, 1.624], [10.268, 7.228, 0.162], [8.678, 4.463, 4.972], [9.031, 2.229, 7.924], [3.801, 0.468, 3.412], [4.093, 6.572, 1.334], [2.493, 8.339, 0.352], [7.348, 2.986, 9.708], [2.884, 9.46, 5.47], [6.285, 1.807, 7.559], [0.571, 0.585, 2.714], [3.203, 4.765, 8.036], [4.667, 10.048, 8.02], [9.349, 8.869, 8.245], [8.73, 7.307, 4.981], [0.895, 5.799, 8.824], [10.431, 3.323, 3.279], [2.305, 2.577, 2.045], [4.291, 1.154, 0.956], [2.271, 6.935, 6.162], [8.5, 9.762, 3.862], [1.342, 8.439, 8.282], [6.648, 8.326, 8.123], [2.663, 2.889, 9.985], [7.661, 0.247, 8.901], [2.093, 1.553, 4.882], [6.108, 5.12, 8.771], [10.434, 4.631, 0.744], [5.299, 5.211, 6.057], [0.495, 0.462, 7.517], [4.143, 7.206, 8.018], [6.321, 0.501, 2.693], [4.678, 7.489, 5.009]], "Si": [[2.67, 3.224, 8.407], [7.844, 9.401, 7.937], [0.011, 1.996, 7.223], [9.271, 3.027, 4.499], [4.834, 1.093, 7.353], [10.187, 5.749, 9.976], [10.198, 0.201, 1.463], [5.071, 8.525, 8.48], [8.869, 8.915, 5.211], [0.123, 4.793, 2.337], [4.003, 8.147, 0.787], [3.043, 7.879, 5.102], [3.298, 0.478, 4.929], [7.87, 0.588, 3.078], [7.58, 1.861, 8.557], [5.335, 6.022, 4.688], [4.795, 0.218, 2.198], [7.231, 4.655, 9.827], [8.409, 5.909, 4.219], [3.436, 2.589, 0.931], [0.232, 9.33, 7.414]]}}, "structure_relaxed_by_dft": {"cubic_cell_side_angstrom": 10.465, "positions_angstrom": {"Al": [[2.996, 6.229, 2.755], [1.433, 1.99, 3.351], [5.276, 5.206, 1.64], [4.862, 5.465, 7.69], [2.169, 6.536, 7.843], [0.913, 8.424, 10.121]], "O": [[6.822, 5.128, 0.874], [4.454, 3.825, 1.139], [1.599, 5.287, 2.649], [4.492, 5.383, 3.397], [8.222, 1.995, 3.853], [4.652, 9.139, 1.893], [7.862, 9.607, 6.34], [4.62, 0.956, 5.733], [6.804, 6.019, 3.926], [1.185, 2.953, 7.763], [9.382, 5.747, 2.92], [10.112, 2.318, 5.662], [2.561, 7.64, 3.602], [10.364, 9.019, 5.86], [4.991, 8.448, 10.032], [0.229, 9.971, 0.205], [3.706, 2.1, 7.828], [8.703, 5.286, 9.427], [8.63, 0.525, 1.639], [10.27, 7.2, 0.164], [8.655, 4.464, 4.965], [9.021, 2.228, 7.927], [3.747, 0.47, 3.379], [4.116, 6.614, 1.328], [2.466, 8.346, 0.404], [7.351, 2.968, 9.725], [2.912, 9.463, 5.481], [6.283, 1.837, 7.552], [0.548, 0.61, 2.717], [3.203, 4.753, 7.999], [4.721, 10.032, 7.941], [9.339, 8.862, 8.278], [8.702, 7.305, 4.981], [0.898, 5.768, 8.824], [10.453, 3.346, 3.301], [2.318, 2.591, 2.052], [4.325, 1.214, 0.974], [2.276, 6.926, 6.152], [8.504, 9.766, 3.895], [1.329, 8.437, 8.301], [6.665, 8.287, 8.154], [2.656, 2.893, 9.979], [7.637, 0.246, 8.901], [2.091, 1.541, 4.895], [6.096, 5.092, 8.801], [10.411, 4.614, 0.745], [5.329, 5.184, 6.04], [0.468, 0.45, 7.513], [4.177, 7.181, 7.981], [6.304, 0.521, 2.758], [4.691, 7.479, 5.025]], "Si": [[2.672, 3.205, 8.398], [7.837, 9.386, 7.968], [10.464, 1.984, 7.231], [9.28, 3.043, 4.503], [4.854, 1.094, 7.317], [10.185, 5.726, 9.971], [10.171, 0.183, 1.488], [5.078, 8.512, 8.445], [8.851, 8.906, 5.242], [0.133, 4.817, 2.332], [3.995, 8.179, 0.781], [3.064, 7.881, 5.105], [3.305, 0.478, 4.918], [7.86, 0.587, 3.109], [7.569, 1.859, 8.561], [5.339, 6.017, 4.687], [4.79, 0.247, 2.199], [7.242, 4.641, 9.838], [8.4, 5.91, 4.204], [3.442, 2.629, 0.925], [0.218, 9.309, 7.437]]}}, "run_times": ["a learned potential's quench at 7 K/ps in LAMMPS, 4 melts to a run, 4 runs (397 to 402 atoms): 4,032 to 4,140 s each on 4 vCPUs (AMD EPYC).", "a learned potential's quench of 6 small cells in LAMMPS (78 atoms): 218 s on 4 vCPUs (AMD EPYC).", "r²SCAN relaxation, 6 runs (78 to 83 atoms): 25 to 63 s each on 16 vCPUs (AMD EPYC, Intel Xeon).", "r²SCAN single point, 6 runs (78 to 83 atoms): 6 to 11 s each on 16 vCPUs (AMD EPYC, Intel Xeon).", "HSE06 single point, 6 runs (78 to 83 atoms): 12 to 31 s each on 16 vCPUs (AMD EPYC, Intel Xeon)."]}